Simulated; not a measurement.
{"subject": "The ideal tensile strength of the Σ9 (114)[1-10] symmetric tilt boundary of Mo (bcc), with O as an interstitial", "series": ["Tensile strength of the Σ9 (114)[1-10] symmetric tilt boundary of Mo (bcc) with guests, at 4.7 atoms per nm²", "Tensile strength of grain boundaries of Mo (bcc) with O"], "method": "Plane-wave PAW DFT in VASP 6.6.1 (our patched build, which its runs name), at 0 K, without vibrations or spin–orbit coupling. A periodic bicrystal is stretched along its boundaries' normal, with its width held at the bulk's and no shear strain, and its atoms are relaxed at each step. The strength is the highest normal stress on that path. r²SCAN, PBEsol and RPBE each have a path of their own, on their own lattice and with their own random shaking. The cell is too small for a crack or a dislocation to start locally, so this is an ideal strength, far above a real one. The cell has 36 sites, is 4.5 Å across at its narrowest, and has two equivalent boundaries about 14 Å apart. Their starting form was proposed by a search on potentials, relaxed by DFT in our DFT code, and scaled to VASP's lattice. Strains count from that clean cell's height. Each boundary has one O atom for every 0.21 nm², started at the site that was lowest for it in a wider cell, though another may be lower at this coverage. Whether so much would gather there isn't tested. A large guest's path starts compressed, and that of a small one on a site may start stretched. The clean boundary is pulled in the same cell, which may be wider than its smallest repeat, and so weaker. The steps are of 3% strain, until the stress has fallen by a fifth, or for three steps after its highest. A bicrystal goes on past such a fall while it has slid more than it has opened, and for up to six steps after its highest while its stress is rising again. Two more, of 1.5% and 0.75%, then start from the highest point so far, and from any earlier peak that it fell a fifth from. Each step's start is shaken by 0.02 Å, and relaxed without symmetry, by an optimiser of ours, to 0.008 eV/Å, or until its stress is 30% under the highest. So a stress that is marked as not fully relaxed shows only where we stopped, and might have fallen to nothing. No test for saddles follows, and the highest point usually lies slightly past an instability. The datasets are Mo_sv and O, the cutoff is 520 eV, and the Gaussian smearing is 0.15 eV. The bicrystal's mesh is 7×6×1. Stresses are corrected for the basis's own (Pulay) stress, which was found from the bulk's energies, and is +0.0 GPa in r²SCAN. The k-points that are listed for the lattice's runs are counted before the crystal's symmetry reduced them. The paths have no spin. r²SCAN's highest point is also solved from a start with parallel moments on its transition metals, though a rough first run in PBEsol can remove weak ones.", "known_errors": "In our tests, other shaking and a finer k-mesh changed 15 strengths of six boundaries by a median 2%, but one by over 10% (Cu with Bi), and moved Cu's stresses before the peak by up to 9% of its strength, and Al's by about 5%. Merely rerunning an Ir boundary that rearranges changed its strength by up to 12%. Doubling the cell's narrow side lowered the strength of Mo's Σ5 (310) by 11%, and made the Σ3 (111) of Mo and W give way sooner too, but didn't change that of NiAl's Σ5 (310). A second code, our DFT code, with the unstretched cell's height and shear relaxed, gave seven r²SCAN strengths from 5% lower to 0.5% higher. ", "lab_check": "This sort passed its lab check, of the sign of a guest's effect in metals, but with no margin. By the median of two or three boundaries, r²SCAN had the right sign for 36 of 37 pairs of guest and metal that mechanical tests find embrittled, and for 4 of 6 that they find strengthened. Three of those six changes are within 2% of zero, and it wrongly has Th weaken Ir by about 30%. Two more pairs had too few values. Most of the measurements are loose, and the strengths' sizes are unchecked.", "doubts": ["Some of these results are doubtful; see the notes after them."], "the_clean_boundary": {"strain_percent_and_stress_GPa": {"r²SCAN": [[0.0, 0.1], [3.0, 9.8], [6.0, 17.8], [9.0, 23.8], [12.0, 27.3], [12.75, 18.9, "not fully relaxed"], [13.5, 17.3, "not fully relaxed"], [15.0, 14.6, "not fully relaxed"]], "PBEsol": [[0.0, 0.2], [3.0, 10.2], [6.0, 18.5], [9.0, 24.8], [12.0, 29.0], [13.5, 29.6], [14.25, 17.3, "not fully relaxed"], [15.0, 14.3, "not fully relaxed"]], "RPBE": [[0.0, -0.3], [3.0, 8.7], [6.0, 16.1], [9.0, 21.6], [12.0, 24.8], [12.75, 24.6], [13.5, 16.4, "not fully relaxed"], [15.0, 15.5, "not fully relaxed"]]}, "strength_GPa": {"r²SCAN": 27.3, "PBEsol": 29.6, "RPBE": 24.8}, "r²SCAN_at_the_highest_stress": {"mean_sideways_stress_GPa": 14.5, "shear_stress_on_the_plane_GPa": 0.0}, "r²SCAN_structures": {"most_stretched_bond": {"atoms": "Mo–Mo", "length_A": {"at_0_percent": 3.12, "at_the_highest_stress": 3.89}, "its_nearer_atom_from_a_boundary_A": 0.3}, "roomiest_hole": {"at_0_percent": {"radius_to_the_nearest_nucleus_A": 2.1, "that_atom's_first_distance_from_a_boundary_A": 1}, "at_the_highest_stress": {"radius_to_the_nearest_nucleus_A": 2.4, "that_atom's_first_distance_from_a_boundary_A": 0}, "at_15_percent_not_fully_relaxed": {"radius_to_the_nearest_nucleus_A": 2.8, "that_atom's_first_distance_from_a_boundary_A": 3}}, "largest_sideways_slip_between_neighbours_A": {"at_the_highest_stress": 0.2, "at_15_percent_not_fully_relaxed": 0.6}}}, "the_boundary_with_O": {"strain_percent_and_stress_GPa": {"r²SCAN": [[0.0, -7.0], [3.0, 4.9], [6.0, 14.6], [9.0, 21.8], [9.75, 18.7], [10.5, 19.2], [12.0, 20.6], [15.0, 15.1, "not fully relaxed"], [18.0, 14.0, "not fully relaxed"]], "PBEsol": [[0.0, -7.0], [3.0, 5.1], [6.0, 15.1], [9.0, 22.7], [9.75, 24.1], [10.5, 21.2], [12.0, 22.4], [15.0, 14.6, "not fully relaxed"], [18.0, 14.4, "not fully relaxed"]], "RPBE": [[0.0, -6.7], [3.0, 4.1], [6.0, 12.9], [9.0, 16.2], [12.0, 18.6], [13.5, 19.9], [14.25, 13.3, "not fully relaxed"], [15.0, 12.5, "not fully relaxed"]]}, "strength_GPa": {"r²SCAN": 21.8, "PBEsol": 24.1, "RPBE": 19.9}, "r²SCAN_at_the_highest_stress": {"mean_sideways_stress_GPa": 9.7, "shear_stress_on_the_plane_GPa": 0.0}, "r²SCAN_structures": {"most_stretched_bond": {"atoms": "Mo–Mo", "length_A": {"at_0_percent": 2.87, "at_the_highest_stress": 3.21}, "its_nearer_atom_from_a_boundary_A": 1.3}, "roomiest_hole": {"at_0_percent": {"radius_to_the_nearest_nucleus_A": 2.1, "that_atom's_first_distance_from_a_boundary_A": 1}, "at_the_highest_stress": {"radius_to_the_nearest_nucleus_A": 2.2, "that_atom's_first_distance_from_a_boundary_A": 0}, "at_18_percent_not_fully_relaxed": {"radius_to_the_nearest_nucleus_A": 2.8, "that_atom's_first_distance_from_a_boundary_A": 0}}, "largest_sideways_slip_between_neighbours_A": {"at_the_highest_stress": 0.2, "at_18_percent_not_fully_relaxed": 2.2}}}, "result": {"strength_GPa": {"r²SCAN": 21.8, "PBEsol": 24.1, "RPBE": 19.9}, "change_from_the_clean_boundary_percent": {"r²SCAN": -20.2, "PBEsol": -18.6, "RPBE": -19.8}, "agreement": "The methods span 18% of the highest strength. In r²SCAN, PBEsol and RPBE it's weaker than the clean boundary. In RPBE a boundary rearranged before its highest stress, so that comparison is less sure."}, "structure": {"about": "The bicrystal at its highest stress, relaxed in r²SCAN, in Cartesian Å. Its boundaries began near 0.5 and 0.0 of its height.", "cell": [[4.462, 0.0, 0.0], [-2.231, 4.733, 0.0], [0.0, 0.0, 29.792]], "atoms": ["Mo 1.09 3.41 0.08", "Mo 1.19 0.86 29.13", "Mo -1.13 3.35 1.71", "Mo 3.22 0.61 2.53", "Mo 1.02 2.68 3.17", "Mo 1.03 0.02 4.05", "Mo 3.27 2.15 4.81", "Mo 1.03 4.27 5.62", "Mo 1.04 1.67 6.39", "Mo -1.19 3.78 7.16", "Mo 3.28 1.16 7.97", "Mo 1.05 3.28 8.74", "Mo 1.04 0.66 9.54", "Mo -1.19 2.79 10.31", "Mo 3.28 0.17 11.11", "Mo 1.05 2.29 11.89", "Mo -1.18 4.37 12.71", "Mo 3.28 1.75 13.42", "Mo 1.14 1.33 14.98", "Mo 1.04 3.89 14.23", "Mo 3.36 1.39 16.61", "Mo -0.99 4.13 17.42", "Mo 1.22 2.06 18.06", "Mo 1.20 4.72 18.95", "Mo -1.04 2.59 19.71", "Mo 1.20 0.47 20.51", "Mo 1.19 3.07 21.28", "Mo 3.42 0.96 22.06", "Mo -1.05 3.58 22.86", "Mo 1.19 1.46 23.64", "Mo 1.19 4.08 24.44", "Mo 3.42 1.96 25.21", "Mo -1.05 4.57 26.00", "Mo 1.19 2.45 26.79", "Mo 3.41 0.37 27.61", "Mo -1.05 2.99 28.32", "O 0.32 2.86 16.25", "O 1.92 1.88 1.36"]}, "notes_on_the_results": {"doubts": ["In RPBE, the boundary with O left its starting form before its highest stress, as neighbours slid by over 1 Å, so that is a rearranged structure's."]}, "run_times": ["r²SCAN stresses of the perfect crystal, for its lattice, in VASP (1 atoms): 112 s on 16 vCPUs (AMD EPYC).", "PBEsol stresses of the perfect crystal, for its lattice, in VASP (1 atoms): 44 s on 16 vCPUs (AMD EPYC).", "RPBE stresses of the perfect crystal, for its lattice, in VASP (1 atoms): 45 s on 16 vCPUs (Intel Xeon).", "r²SCAN relaxation in VASP, 17 runs (36 to 38 atoms): 1,465 to 10,057 s each on 32 vCPUs (AMD EPYC, Intel Xeon).", "r²SCAN single point from other starting moments in VASP, 2 runs (36 to 38 atoms): 1,387 to 2,379 s each on 32 vCPUs (Intel Xeon).", "PBEsol relaxation in VASP, 17 runs (36 to 38 atoms): 752 to 3,446 s each on 32 vCPUs (AMD EPYC, Intel Xeon).", "RPBE relaxation in VASP, 16 runs (36 to 38 atoms): 825 to 4,339 s each on 32 vCPUs (AMD EPYC, Intel Xeon)."]}